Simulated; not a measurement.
{"formula": "TiPd5Ag2", "space_group": "I4/mmm", "property": "plasma frequency and Fermi velocity", "method": {"name": "r²SCAN", "program": "The DFT code and BoltzTraP2 26.3.1", "known_error": "In our tests on 28 metals, its plasma frequencies missed the measured ones by 13% in the median and were mostly too high, most of all in the magnets Fe and FeSn, at 1.7 and 2.6 times the measured."}, "notes": ["BoltzTraP2 interpolated the bands from 161 irreducible k-points. The sums over the Fermi surface are at 300 K, without spin–orbit coupling. The plasma frequency is Drude's, unscreened. All electrons are taken to have one mean free path λ, which isn't calculated. Correlations that make electrons heavier are left out."], "structure": {"cell": {"a": 4.008, "c": 15.36}, "sites": [["Ti", "2a", 0, 0, 0], ["Pd", "2b", 0, 0, 0.5], ["Pd", "8g", 0, 0.5, 0.1184], ["Ag", "4e", 0, 0, 0.2511]], "relaxed_in": "r²SCAN", "starting_structure": "a guess, made by putting other elements into a known structure and scaling its cell"}, "values": {"plasma_frequency_eV": 3.09, "rms_fermi_velocity_1e5_m_per_s": 3.69, "resistivity_times_mean_free_path_1e-16_ohm_m2": 25.1, "lowest_plasma_frequency_eV": 2.83, "highest_plasma_frequency_eV": 3.54, "resistivity_times_mean_free_path_along_best_axis_1e-16_ohm_m2": 21.4, "resistivity_times_mean_free_path_along_worst_axis_1e-16_ohm_m2": 27.5}, "ground_state": {"method": "r²SCAN", "program": "dft", "energy_above_hull_meV_per_atom": 7, "magnetic_order": "none"}, "notes_on_the_results": {"notes": ["The plasma frequency is 2.83 eV in the ab plane and 3.54 along c, with a root mean square of 3.09. On their own k-mesh, these sums have 0.41 states per eV and atom at the Fermi level.", "The resistivity times λ is 27.5 × 10⁻¹⁶ Ω m² in the ab plane and 21.4 along c, with a harmonic mean of 25.1."]}, "run_times": {"this_property": ["r²SCAN single point with band energies, 2 runs (8 atoms, 400 k-points): 13 s (bands at 65 k-points) and 18 s (bands at 161 k-points) on 4 vCPUs (AMD EPYC).", "r²SCAN single point with band energies (8 atoms, 400 k-points, bands at 320 k-points): 14 s on 16 vCPUs (Intel Xeon).", "BoltzTraP2, band interpolation and Boltzmann transport, 2 runs (8 atoms, 5 bands): 6 s (65 irreducible k-points) and 8 s (161 irreducible k-points) on 4 vCPUs (Intel Xeon).", "Together these used 6.7 vCPU-minutes."]}}